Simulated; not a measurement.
{"series": "Adsorption of water and the alcohols, ROH, on Si₀.₅Ge₀.₅(100)-(2×1), with one H on each dimer atom, beyond DFT", "what_changes": "the group R", "about": "These values are gathered from the members' own records, and the series may have further members that aren't given here. A pair of members is compared in the methods that have both. The methods disagree on it if two put it in opposite orders, each by more than any stated margin, and it's otherwise too close to tell if one is within that margin. Signs are counted likewise. A percentage is null where the mean size is within the margin. Agreement between methods doesn't show that they're right.", "quantities": [{"quantity": "adsorption energy, in eV", "methods_and_checks": ["Plane-wave PAW DFT, with one adsorbate in a periodic slab's cell. A learned potential proposed the poses, r²SCAN+rVV10 relaxed the best, and the other functionals took its lowest structure, which they relaxed again on metals and left as it was elsewhere, so another form may be lower in them. Each value is for the lowest structure found in which the adsorbate stays whole, counted from the clean slab and the free adsorbate, and is negative for binding. A member that reacted in every start, or in effect in its lowest structure, is missing. Reactions weren't searched for and no barrier was calculated, so a member with no remark on a lower product may be only metastable too. Members can also differ in their cell, as each one's coverage shows, and unlike surfaces in their slab's thickness and in how fully they're ended. The methods beyond DFT are single points on r²SCAN+rVV10's structures. The RPA takes the whole slab and PBEsol's orbitals, and rSE adds renormalised single excitations. A CCSD(T)-corrected value is RPA+rSE's on the slab, or failing that r²SCAN+rVV10's, plus CCSD(T)'s difference from it on a capped cluster."], "members": [{"member": "H2O", "note": "0.8 per nm²; no bond to the surface; in r²SCAN+rVV10 its class is unchecked against measurements; in RPA+rSE its class is unchecked against measurements", "RPA+rSE": -0.26, "RPA": -0.16, "r²SCAN+rVV10": -0.26, "rev-vdW-DF2": -0.22, "RPBE-D3": -0.2, "HSE06-D3": -0.24, "ωB97M-V": -0.27}, {"member": "MeOH", "note": "0.8 per nm²; no bond to the surface; in r²SCAN+rVV10 its class is unchecked against measurements; in RPA+rSE its class is unchecked against measurements", "RPA+rSE": -0.32, "RPA": -0.22, "r²SCAN+rVV10": -0.31, "rev-vdW-DF2": -0.27, "RPBE-D3": -0.23, "HSE06-D3": -0.3, "ωB97M-V": -0.35}, {"member": "EtOH", "note": "0.8 per nm²; no bond to the surface; in r²SCAN+rVV10 its class is unchecked against measurements; in RPA+rSE its class is unchecked against measurements", "RPA+rSE": -0.37, "RPA": -0.25, "r²SCAN+rVV10": -0.35, "rev-vdW-DF2": -0.31, "RPBE-D3": -0.29, "HSE06-D3": -0.35, "ωB97M-V": -0.41}], "agreement": {"margin": 0.05, "all methods": {"on_each_member's_sign": {"agree": 3, "disagree": 0}, "on_each_pair's_order": {"agree": 1, "disagree": 0, "too_close_to_tell": 2}}, "RPA against RPA+rSE": {"on_each_member's_sign": {"agree": 3, "disagree": 0}, "on_each_pair's_order": {"agree": 2, "disagree": 0, "too_close_to_tell": 1}, "mean_difference": 0.107, "mean_absolute_difference_as_percent_of_the_mean_size": 33.7, "mean_absolute_difference_in_changes_between_members_as_percent_of_their_mean_size": 18.2}, "r²SCAN+rVV10 against RPA+rSE": {"on_each_member's_sign": {"agree": 3, "disagree": 0}, "on_each_pair's_order": {"agree": 1, "disagree": 0, "too_close_to_tell": 2}, "mean_difference": 0.01, "mean_absolute_difference_as_percent_of_the_mean_size": 3.2, "mean_absolute_difference_in_changes_between_members_as_percent_of_their_mean_size": 18.2}, "rev-vdW-DF2 against RPA+rSE": {"on_each_member's_sign": {"agree": 3, "disagree": 0}, "on_each_pair's_order": {"agree": 1, "disagree": 0, "too_close_to_tell": 2}, "mean_difference": 0.05, "mean_absolute_difference_as_percent_of_the_mean_size": 15.8, "mean_absolute_difference_in_changes_between_members_as_percent_of_their_mean_size": 18.2}, "RPBE-D3 against RPA+rSE": {"on_each_member's_sign": {"agree": 3, "disagree": 0}, "on_each_pair's_order": {"agree": 1, "disagree": 0, "too_close_to_tell": 2}, "mean_difference": 0.0767, "mean_absolute_difference_as_percent_of_the_mean_size": 24.2, "mean_absolute_difference_in_changes_between_members_as_percent_of_their_mean_size": 27.3}, "HSE06-D3 against RPA+rSE": {"on_each_member's_sign": {"agree": 3, "disagree": 0}, "on_each_pair's_order": {"agree": 2, "disagree": 0, "too_close_to_tell": 1}, "mean_difference": 0.02, "mean_absolute_difference_as_percent_of_the_mean_size": 6.3, "mean_absolute_difference_in_changes_between_members_as_percent_of_their_mean_size": 0.0}, "ωB97M-V against RPA+rSE": {"on_each_member's_sign": {"agree": 3, "disagree": 0}, "on_each_pair's_order": {"agree": 2, "disagree": 0, "too_close_to_tell": 1}, "mean_difference": -0.0267, "mean_absolute_difference_as_percent_of_the_mean_size": 8.4, "mean_absolute_difference_in_changes_between_members_as_percent_of_their_mean_size": 27.3}}}]}